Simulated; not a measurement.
{"title": "Ordered monolayers of R–SH (R = benzyl) on bare Ir(111)", "method": "Plane-wave PAW DFT in VASP 6.6.1, at 0 K with no vibrations. rev-vdW-DF2 relaxed the structures, and r²SCAN+rVV10, optB88-vdW and BEEF-vdW are single points on those. The three vdW-DFs use VASP's recommended PAW datasets at 500 eV, and r²SCAN+rVV10 harder ones at 600 eV. The single points have real-space projectors, a dipole correction and on a metal a finer mesh of k-points than the relaxations. Smearing is Gaussian, of 0.15 eV on a metal and otherwise 0.03, and energies are extrapolated to none. At each density, rigid molecules with extended chains were packed from random starts, the learned potential PET-MAD-S with D3 relaxed and varied the best of those, and DFT relaxed the lowest few. The free molecule is the lowest of up to four conformers, with its chain extended. A further search started with a ring lying flat on the face, and kept only layers whose every molecule is bound to it.", "known_errors": "This kind of calculation missed our marks against measured monolayers, each of which was compared at its measured density, or else at the one with the lowest energy per molecule. For 33 layers the change of work function was off by 0.5 to 0.6 eV (69 to 87%, by the functional), mostly too negative, which is about as poor as guessing one value. Only 8 of those were measured from a clean face, and there rev-vdW-DF2 was off by 0.4 eV (56%). The tilts of 22 were off by 23° (109%), mostly too large. The thicknesses of 13 were off by 18%, and the densities of 18 by 19%, both mostly too small. The energies are unchecked. A second, harder search of 55 random layers found a packing over 0.1 eV lower for 3 of them, by up to 0.3 eV (16%). It moved their changes of work function, which depend strongly on the packing, by about 0.14 eV (12%) on average, and by up to 1.6 eV. Finer k-points moved 16 layers' energies by at most 0.02 eV (0.3% on average). The layer is a perfect crystal with at most three molecules in its cell, on a flat face. So small a cell can space the heads unevenly, which overstates a layer's crowding. A real layer has disordered chains, domains and pinholes, and may rebuild the face, as thiolates do on Cu, Ag and Au by binding adatoms. The search started from the stated form of the head, with acidic protons free to move, so another form may be lower. No barrier to forming the layer, or to its falling apart, was calculated. The energies leave out the entropy that a gas loses on binding, and any solvent, so they don't by themselves say which density forms. ", "face": {"name": "bare Ir(111)", "made": "The slab was cut from the bulk crystal, with 4 atomic layers. The lowest 2 are held at the bulk's places. It keeps the lattice constants of r²SCAN+rVV10, and was relaxed again in each layer's own cell."}, "molecule": {"formula": "C₇H₈S", "smiles": "SCc1ccccc1", "R": "benzyl"}, "equation": "R–SH → RS* + ½ H₂", "notation": "* marks what is on the face, and a negative energy is downhill from the clean face and the gas. A tilt is from the face's normal, and the thickness runs from the clean face's highest atom to each molecule's highest, both other than H, and is averaged over the cell's molecules. The change of work function is that of the vacuum level over the face, against that under the slab.", "layers": [{"molecules_per_nm²": 5.24, "area_per_molecule_Å²": 19.1, "molecules_in_the_cell": 2, "k_points": "5×9", "energy_of_the_equation_per_molecule_eV": {"rev-vdW-DF2": -1.96, "r²SCAN+rVV10": -2.15, "optB88-vdW": -2.04, "BEEF-vdW": -1.32}, "energy_per_area_in_rev-vdW-DF2_eV_per_nm²": -10.3, "change_of_work_function_eV": {"rev-vdW-DF2": -2.12, "r²SCAN+rVV10": -2.09, "optB88-vdW": -2.08, "BEEF-vdW": -1.97}, "work_function_of_the_clean_slab_eV": {"rev-vdW-DF2": 5.78, "r²SCAN+rVV10": 5.64, "optB88-vdW": 5.77, "BEEF-vdW": 5.71}, "tilt_of_each_tail_degrees": [13, 12], "thickness_Å": 7.3, "each_molecule's_bonds_to_the_face_Å": ["S–Ir 2.36, S–Ir 2.36", "S–Ir 2.35, S–Ir 2.35, S–Ir 3.00"], "packings_relaxed_with_the_potential": 80, "DFT's_other_packings_above_it_eV_per_molecule": [0.0, 0.08]}, {"molecules_per_nm²": 4.49, "area_per_molecule_Å²": 22.3, "molecules_in_the_cell": 2, "k_points": "5×9", "energy_of_the_equation_per_molecule_eV": {"rev-vdW-DF2": -2.02, "r²SCAN+rVV10": -2.2, "optB88-vdW": -2.09, "BEEF-vdW": -1.5}, "energy_per_area_in_rev-vdW-DF2_eV_per_nm²": -9.1, "change_of_work_function_eV": {"rev-vdW-DF2": -2.03, "r²SCAN+rVV10": -1.99, "optB88-vdW": -1.97, "BEEF-vdW": -1.86}, "work_function_of_the_clean_slab_eV": {"rev-vdW-DF2": 5.79, "r²SCAN+rVV10": 5.64, "optB88-vdW": 5.77, "BEEF-vdW": 5.72}, "tilt_of_each_tail_degrees": [27, 20], "thickness_Å": 7.1, "each_molecule's_bonds_to_the_face_Å": ["S–Ir 2.35, S–Ir 2.35, S–Ir 2.92", "S–Ir 2.34, S–Ir 2.36, S–Ir 2.92"], "packings_relaxed_with_the_potential": 80, "DFT's_other_packings_above_it_eV_per_molecule": [0.02, 0.07]}, {"molecules_per_nm²": 3.93, "area_per_molecule_Å²": 25.5, "molecules_in_the_cell": 2, "k_points": "6×6", "energy_of_the_equation_per_molecule_eV": {"rev-vdW-DF2": -2.16, "r²SCAN+rVV10": -2.33, "optB88-vdW": -2.22, "BEEF-vdW": -1.65}, "energy_per_area_in_rev-vdW-DF2_eV_per_nm²": -8.5, "change_of_work_function_eV": {"rev-vdW-DF2": -1.9, "r²SCAN+rVV10": -1.88, "optB88-vdW": -1.86, "BEEF-vdW": -1.74}, "work_function_of_the_clean_slab_eV": {"rev-vdW-DF2": 5.8, "r²SCAN+rVV10": 5.65, "optB88-vdW": 5.78, "BEEF-vdW": 5.73}, "tilt_of_each_tail_degrees": [42, 42], "thickness_Å": 6.4, "each_molecule's_bonds_to_the_face_Å": ["S–Ir 2.33, S–Ir 2.34, S–Ir 2.92", "S–Ir 2.33, S–Ir 2.34, S–Ir 2.92"], "packings_relaxed_with_the_potential": 80, "DFT's_other_packings_above_it_eV_per_molecule": [0.01, 0.02]}], "between_the_densities": {"molecules_per_nm²_with_the_lowest_energy_per_molecule": {"rev-vdW-DF2": 3.93, "r²SCAN+rVV10": 3.93, "optB88-vdW": 3.93, "BEEF-vdW": 3.93}, "one_density_is_within_0.05_eV_of_the_lowest_in_every_method": true, "energy_of_each_added_molecule_eV": {"from 3.93 to 4.49 per nm²": {"rev-vdW-DF2": -1.1, "r²SCAN+rVV10": -1.2, "optB88-vdW": -1.2, "BEEF-vdW": -0.5}, "from 4.49 to 5.24 per nm²": {"rev-vdW-DF2": -1.6, "r²SCAN+rVV10": -1.9, "optB88-vdW": -1.7, "BEEF-vdW": -0.2}}, "note": "An added molecule's energy is a small difference between two layers, which magnifies their errors several times."}, "structure_of_one_layer": {"molecules_per_nm²": 4.49, "cell_Å": [[-9.488, -2.348, 0.0], [0.0, -4.695, 0.0], [0.0, 0.0, 30.0]], "atoms_Å": ["Ir -2.71 -3.13 1.00 held", "Ir -1.36 -3.91 3.21 held", "Ir -0.01 -4.69 5.44", "Ir -8.10 -3.10 7.59", "Ir 0.00 -3.13 1.00 held", "Ir -8.13 -6.26 3.21 held", "Ir -6.78 -2.35 5.39", "Ir -5.42 -3.13 7.57", "Ir -1.36 -0.78 1.00 held", "Ir 0.00 -1.57 3.21 held", "Ir -8.13 -4.70 5.45", "Ir -6.78 -5.48 7.70", "Ir -6.78 -5.48 1.00 held", "Ir -5.42 -1.57 3.21 held", "Ir -4.06 -2.35 5.41", "Ir -2.73 -3.15 7.60", "Ir -8.13 -3.13 1.00 held", "Ir -6.78 -3.91 3.21 held", "Ir -5.42 -4.70 5.41", "Ir -4.07 -5.46 7.72", "Ir -5.42 -3.13 1.00 held", "Ir -4.07 -3.91 3.21 held", "Ir -2.71 -4.71 5.46", "Ir -1.38 -0.79 7.71", "Ir -4.07 -5.48 1.00 held", "Ir -2.71 -1.57 3.21 held", "Ir -1.35 -2.35 5.43", "Ir 0.01 -3.13 7.70", "S -0.45 -1.82 9.60", "C -1.82 -2.50 10.70", "C -1.25 -2.89 12.02", "C -1.64 -2.21 13.19", "C -1.14 -2.59 14.43", "C -0.23 -3.65 14.53", "C 0.16 -4.33 13.37", "C -0.33 -3.95 12.13", "H -2.26 -3.36 10.14", "H -2.57 -1.70 10.78", "H -2.35 -1.39 13.12", "H -1.45 -2.05 15.33", "H 0.16 -3.95 15.50", "H 0.85 -5.17 13.44", "H -0.02 -4.48 11.22", "S -5.45 -5.74 9.61", "C -5.64 -4.29 10.79", "C -5.41 -4.76 12.19", "C -6.20 -5.77 12.75", "C -5.99 -6.18 14.07", "C -5.00 -5.58 14.85", "C -4.21 -4.57 14.29", "C -4.41 -4.17 12.97", "H -6.67 -3.93 10.62", "H -4.94 -3.50 10.49", "H -6.98 -6.24 12.15", "H -6.60 -6.98 14.49", "H -4.84 -5.90 15.88", "H -3.43 -4.08 14.89", "H -3.80 -3.36 12.55"]}, "run_times": ["rev-vdW-DF2 relaxation of a molecule in VASP, with the learned potential PET-MAD-S choosing the steps, 2 runs (16 atoms): 227 to 473 s each on 32 vCPUs (AMD EPYC).", "single points of a molecule in VASP, in rev-vdW-DF2, optB88-vdW, BEEF-vdW (16 atoms): 255 s on 32 vCPUs (AMD EPYC).", "single points of a molecule in VASP, in r²SCAN+rVV10 (16 atoms): 181 s on 32 vCPUs (AMD EPYC).", "rev-vdW-DF2 relaxation of a molecule in VASP, with the learned potential PET-MAD-S choosing the steps (2 atoms): 160 s on 8 vCPUs (AMD EPYC).", "single points of a molecule in VASP, in rev-vdW-DF2, optB88-vdW, BEEF-vdW (2 atoms): 206 s on 8 vCPUs (AMD EPYC).", "single points of a molecule in VASP, in r²SCAN+rVV10 (2 atoms): 183 s on 8 vCPUs (AMD EPYC).", "search over packings with the learned potential PET-MAD-S and D3, 6 runs (54 to 62 atoms): 230 to 675 s each on 32 vCPUs (AMD EPYC, Intel Xeon).", "rev-vdW-DF2 relaxation in VASP, with the learned potential PET-MAD-S choosing the steps, 9 runs (54 to 62 atoms): 670 to 2,061 s each on 32 vCPUs (AMD EPYC, Intel Xeon).", "rev-vdW-DF2 relaxation in VASP, with the learned potential PET-MAD-S choosing the steps, 8 runs (24 to 32 atoms): 484 to 1,521 s each on 16 vCPUs (AMD EPYC, Intel Xeon).", "single points in VASP, in rev-vdW-DF2, optB88-vdW, BEEF-vdW, 5 runs (54 to 62 atoms): 1,879 to 2,899 s each on 32 vCPUs (AMD EPYC, Intel Xeon).", "single points in VASP, in r²SCAN+rVV10, 6 runs (24 to 62 atoms): 2,091 to 4,821 s each on 32 vCPUs (AMD EPYC, Intel Xeon).", "single points in VASP, in rev-vdW-DF2, with spin, 3 runs (54 to 62 atoms): 415 to 1,657 s each on 32 vCPUs (AMD EPYC, Intel Xeon).", "single points in VASP, in rev-vdW-DF2, optB88-vdW, BEEF-vdW, 5 runs (24 to 32 atoms): 1,863 to 2,816 s each on 16 vCPUs (AMD EPYC, Intel Xeon)."]}